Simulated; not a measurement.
{"material": "amorphous Si₄₉La₄₆Y₅ oxynitride with 27% N", "family": "silicate, aluminate and oxynitride glasses", "design": {"Al": 0, "Mg": 0, "Sr": 0, "La": 46, "Y": 5, "Sc": 0, "Ta": 0, "Ti": 0, "nitrogen": 27}, "nominal_atomic_percent": {"Si": 19.31, "La": 18.13, "Y": 1.97, "O": 44.23, "N": 16.36}, "method": "One small cell of this glass, which a learned potential quenched from the melt. r²SCAN in the DFT code relaxed the atoms without spin, in a cell whose volume the potential had set, and HSE06 was run on the result. A gap lies between a cell's highest filled and lowest empty levels at Γ, so tail and defect states count. The formation energy is from the elements' crystals and O₂ and N₂ molecules, with no correction. The quench is many orders of magnitude faster than any real melt's, and the glass has no hydrogen or pores, so a deposited film may be denser or lighter. This composition may crystallise, unmix or lose nitrogen when it is really melted.", "check_against_measurements": "None of these values has been checked against measurements.", "atoms_in_the_cell": {"La": 15, "N": 13, "O": 36, "Si": 15, "Y": 2}, "shows_crystalline_order": false, "formation_energy_ev_per_atom": -2.826, "r2scan_gap_ev": 3.381, "hse06_gap_ev": 4.286, "relaxation": {"converged": true, "steps": 8, "energy_change_ev": -0.127, "largest_force_left_ev_per_angstrom": 0.051}, "structure_from_the_learned_potential": {"cubic_cell_side_angstrom": 10.561, "positions_angstrom": {"La": [[5.544, 0.315, 2.187], [4.827, 0.11, 6.395], [0.921, 6.661, 1.981], [3.375, 8.447, 9.295], [8.722, 4.33, 3.329], [10.118, 0.155, 2.211], [5.694, 3.747, 5.249], [0.166, 3.607, 10.434], [5.165, 6.584, 2.343], [10.009, 8.297, 9.543], [9.204, 2.107, 7.288], [7.716, 5.482, 10.272], [6.065, 6.828, 7.243], [2.127, 3.027, 3.118], [2.437, 4.415, 7.578]], "N": [[8.772, 4.068, 8.412], [3.875, 2.21, 7.668], [5.041, 4.617, 0.36], [6.175, 4.255, 2.958], [9.347, 10.174, 7.795], [6.852, 1.08, 7.871], [9.053, 0.086, 5.016], [8.16, 1.517, 2.723], [8.236, 5.809, 5.861], [0.208, 5.615, 7.184], [6.888, 8.796, 1.666], [10.097, 8.127, 5.89], [6.344, 2.241, 0.687]], "O": [[1.161, 9.583, 0.216], [10.187, 6.154, 0.012], [7.852, 6.329, 1.971], [5.068, 9.705, 10.543], [2.182, 6.781, 5.814], [8.088, 2.692, 5.174], [9.577, 8.407, 1.728], [3.217, 6.716, 0.611], [7.544, 9.347, 9.552], [1.239, 1.631, 1.025], [8.578, 3.677, 1.059], [8.127, 7.925, 3.999], [6.033, 7.276, 10.061], [9.079, 1.294, 0.239], [4.225, 8.626, 2.989], [5.852, 4.426, 7.419], [3.062, 4.266, 5.246], [1.138, 2.341, 8.218], [3.046, 10.518, 1.742], [4.707, 8.699, 7.5], [10.104, 6.225, 3.888], [4.215, 2.543, 2.223], [2.806, 0.654, 9.625], [2.879, 5.941, 3.277], [4.775, 6.201, 5.129], [7.379, 9.111, 6.758], [1.286, 7.996, 8.018], [6.284, 0.895, 4.57], [0.526, 4.274, 2.15], [1.453, 9.049, 3.354], [0.795, 1.399, 3.935], [3.274, 0.015, 4.411], [8.403, 6.734, 8.332], [2.4, 4.376, 10.063], [3.839, 6.032, 8.738], [2.259, 0.131, 7.096]], "Si": [[7.639, 10.192, 8.135], [9.117, 6.964, 4.949], [2.967, 9.588, 3.14], [8.978, 9.473, 6.251], [2.059, 0.36, 0.471], [5.449, 3.466, 1.607], [6.383, 8.771, 0.042], [2.484, 1.371, 8.134], [0.796, 7.122, 6.729], [7.906, 1.227, 4.386], [7.986, 2.12, 1.11], [8.145, 7.896, 2.335], [3.192, 5.882, 4.855], [9.065, 5.461, 7.406], [3.669, 5.399, 10.276]], "Y": [[1.107, 10.325, 5.264], [5.707, 2.74, 8.854]]}}, "structure_relaxed_by_dft": {"cubic_cell_side_angstrom": 10.561, "positions_angstrom": {"La": [[5.543, 0.344, 2.149], [4.856, 0.08, 6.37], [0.927, 6.672, 2.01], [3.355, 8.465, 9.289], [8.718, 4.295, 3.317], [10.082, 0.147, 2.21], [5.679, 3.733, 5.267], [0.185, 3.66, 10.397], [5.184, 6.585, 2.349], [9.983, 8.27, 9.541], [9.209, 2.12, 7.256], [7.656, 5.409, 10.271], [6.068, 6.819, 7.268], [2.137, 3.005, 3.113], [2.487, 4.41, 7.592]], "N": [[8.803, 4.035, 8.443], [3.887, 2.201, 7.641], [5.016, 4.687, 0.453], [6.187, 4.283, 2.989], [9.365, 10.187, 7.738], [6.847, 1.055, 7.868], [9.035, 0.04, 4.962], [8.132, 1.509, 2.703], [8.226, 5.778, 5.894], [0.213, 5.588, 7.192], [6.927, 8.836, 1.648], [10.058, 8.089, 5.88], [6.366, 2.309, 0.656]], "O": [[1.125, 9.607, 0.214], [10.229, 6.166, 0.018], [7.849, 6.332, 1.916], [5.114, 9.748, 10.515], [2.166, 6.788, 5.796], [8.076, 2.662, 5.15], [9.6, 8.385, 1.789], [3.203, 6.767, 0.609], [7.572, 9.334, 9.523], [1.217, 1.646, 1.043], [8.636, 3.653, 1.054], [8.056, 7.848, 3.998], [6.052, 7.296, 10.058], [9.062, 1.246, 0.237], [4.242, 8.678, 2.996], [5.854, 4.416, 7.468], [3.044, 4.271, 5.244], [1.168, 2.355, 8.205], [3.031, 10.532, 1.722], [4.676, 8.7, 7.501], [10.073, 6.188, 3.894], [4.272, 2.529, 2.27], [2.803, 0.683, 9.639], [2.908, 5.947, 3.28], [4.763, 6.192, 5.17], [7.369, 9.098, 6.752], [1.27, 7.99, 8.0], [6.281, 0.853, 4.547], [0.566, 4.306, 2.137], [1.459, 9.083, 3.36], [0.742, 1.47, 4.019], [3.247, 0.082, 4.388], [8.398, 6.688, 8.372], [2.422, 4.397, 10.067], [3.861, 6.057, 8.762], [2.26, 0.12, 7.105]], "Si": [[7.672, 10.189, 8.117], [9.081, 6.923, 4.948], [2.97, 9.623, 3.139], [8.963, 9.454, 6.219], [2.023, 0.377, 0.469], [5.465, 3.492, 1.632], [6.407, 8.787, 0.029], [2.498, 1.368, 8.124], [0.779, 7.104, 6.721], [7.891, 1.198, 4.365], [8.001, 2.119, 1.088], [8.144, 7.882, 2.328], [3.19, 5.88, 4.858], [9.074, 5.432, 7.436], [3.665, 5.438, 10.3]], "Y": [[1.104, 10.356, 5.261], [5.707, 2.686, 8.872]]}}, "run_times": ["a learned potential's quench at 7 K/ps in LAMMPS, 4 melts to a run, 4 runs (401 atoms): 3,003 to 3,776 s each on 4 vCPUs (AMD EPYC).", "a learned potential's quench of 6 small cells in LAMMPS (81 atoms): 211 s on 4 vCPUs (AMD EPYC).", "r²SCAN relaxation, 6 runs (79 to 81 atoms): 29 to 181 s each on 16 vCPUs (AMD EPYC, Intel Xeon).", "r²SCAN single point, 6 runs (79 to 81 atoms): 7 to 12 s each on 16 vCPUs (AMD EPYC).", "HSE06 single point, 6 runs (79 to 81 atoms): 15 to 36 s each on 16 vCPUs (AMD EPYC)."]}